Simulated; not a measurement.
{"material": "P6₃mc CdSe(10-10) on Fdd2 Ag₂O₃(110)", "family": "junctions of semiconductors and insulators", "design": {"substrate": "Ag2O3", "film": "CdSe", "fit": 1}, "method": "One abrupt interface between two stoichiometric slabs in vacuum, at 0 K, with the film strained to the substrate. Indices are on the axes of each space group's standard setting. Each crystal was relaxed beforehand in r²SCAN+rVV10 in VASP. The learned potential PET-MAD ranked its faces and endings, and with D3 chose the arrangement, and but for magnetic metals and some other magnets set the film's thinning and inner displacements and each slab's far face, which DFT holds as they are. r²SCAN+rVV10 in our DFT code (PAW, 480 eV, dipole correction) relaxed up to 6 Å on each side of the interface, and the same atoms of each slab alone, for up to three pairs of endings. The values are those of the pair with the highest work of separation less the cost of its two cuts, which is the potential's less what the bare slabs gain in DFT. Band edges are those of the unstrained bulk crystals in HSE06, plus any spin–orbit shift from r²SCAN in VASP, lined up by the atoms' potentials in each slab's middle, and followed to the interface along any field there.", "check_against_measurements": {"summary": "The valence offsets were compared with published measurements on 103 pairs, whatever face was measured, and the conduction offsets on 40, many of them derived from measured gaps. They were 0.91 and 0.93 eV off (root mean square). Half of the valence offsets were within 0.38 eV, but 19 missed by over 1 eV, and the worst by 3.9 eV. Sorted afterwards, those with a face that is said to be made neutral by a partly filled plane, or with a warning of a field, did no better than predicting no change, and those with a gap of over 6 eV were about 1.2 eV off. The work and the dipole are unchecked. About a fifth of the library was added after this comparison: most of its magnets, ordered alloys and semimetals, every crystal of over 24 atoms, and those with Pr, Nd or a noble gas.", "properties": {"valence offset": {"bar": "missed, with a mean error in a change of 0.92 eV, against a bar of 0.35 and 1.76 for predicting no change", "least_change_taken_as_resolved": "0.95 eV"}, "conduction offset": {"bar": "missed, with a mean error in a change of 0.70 eV, against a bar of 0.35 and 1.42 for predicting no change", "least_change_taken_as_resolved": "0.95 eV"}}}, "known_limit": "Our DFT code often warns that a k-mesh, which is shifted off Γ, lacks the crystal's symmetry. For 107 bulk crystals with that warning, the HSE06 gaps were within 0.1 eV of VASP's. Its effect on the slabs is untested.", "warnings": ["Nothing tests how far the two crystals would react in time, or whether this interface could be grown. Other faces, endings or oxygen contents can give very different values."], "caution": "Some of these results are doubtful; see the notes after them.", "substrate": {"formula": "Ag2O3", "space_group": "Fdd2", "lattice_lengths_A": [10.478, 12.9, 3.621], "face": "(110)", "cells_in_the_ending": 1, "outer_planes_before_relaxing": "O, Ag at 0.7 Å, AgO₂ at 1.4 Å, AgO₂ at 2.7 Å (the cut goes through a plane of O₂, and leaves it partly filled, with O)", "on_the_relaxed_bare_face": "each element's outermost atom lies at a depth of 0.0 Å for O and 0.9 Å for Ag", "hse06_gap_eV": 1.7, "r2scan_rvv10_gap_without_spin_orbit_coupling_eV": 0.71, "spin_orbit_coupling_included": true, "bare_ionisation_energy_eV": 8.03, "bare_electron_affinity_eV": 6.33}, "film": {"formula": "CdSe", "space_group": "P6_3mc", "lattice_lengths_A": [4.328, 4.328, 7.049], "face": "(10-10)", "cells_in_the_ending": 1, "outer_planes_before_relaxing": "CdSe, CdSe at 1.2 Å", "on_the_relaxed_bare_face": "each element's outermost atom lies at a depth of 0.0 Å for Se and 0.9 Å for Cd", "note": "The lattice lengths are the unstrained crystal's, and the bare levels the strained film's.", "hse06_gap_eV": 1.46, "r2scan_rvv10_gap_without_spin_orbit_coupling_eV": 1.08, "spin_orbit_coupling_included": true, "bare_ionisation_energy_eV": 6.21, "bare_electron_affinity_eV": 4.75}, "fit": "2 cells of CdSe(10-10) on 2 of Ag₂O₃(110), with [0001] along [001], in 60.2 Å² and 168 atoms; the film is strained by +2.7% and −4.0% in the plane and +0.9% along its normal", "values": {"valence_offset_eV": 0.88, "conduction_offset_eV": 0.64, "work_of_separation_J_per_m2": 1.73, "shortest_distance_across_A": 1.74, "interface_dipole_eV": -0.94, "alignment": "staggered (type II), with the lower conduction edge in Ag₂O₃ and the higher valence edge in CdSe"}, "standard_errors": {}, "definitions": {"valence_offset_eV": "The film's valence edge less the substrate's.", "conduction_offset_eV": "The film's conduction edge less the substrate's.", "work_of_separation_J_per_m2": "The energy to part the interface into two relaxed slabs, with the film still strained.", "shortest_distance_across_A": "The shortest distance between an atom of the substrate and one of the film.", "interface_dipole_eV": "How far joining raises the film's levels against the substrate's, from where a common vacuum level puts them."}, "search": ["the learned potential PET-MAD, with D3's dispersion, relaxed 32 placings, and has a work of separation of 1.82 J/m² for this one", "Ag₂O₃ ends, before relaxing and in one cell of its face, in O, Ag at 0.7 Å, AgO₂ at 1.4 Å, AgO₂ at 2.7 Å (the cut goes through a plane of O₂, and leaves it partly filled, with O)", "CdSe ends, before relaxing and in one cell of its face, in CdSe, CdSe at 1.2 Å"], "other_endings": [], "bonding": "shortest distance across 1.74 Å (Se–O, the film's atom first); contacts within 1.17 times their covalent radii and 0.7 Å of both atoms' shortest: Se–O 3.3 per nm² at 1.74–1.76 Å, Cd–O 10.0 per nm² at 2.10–2.45 Å, Se–Ag 3.3 per nm² at 2.55–2.56 Å, Cd–Ag 3.3 per nm² at 2.68–3.00 Å", "structure": {"cell_A": [[7.242, 0.0, 0.0], [0.0, 8.309, 0.0], [0.0, 0.0, 60.48]], "symbols": "O Ag O Ag O O Ag O Ag O O Ag O Ag O O Ag O Ag O O Ag O Ag O O Ag O Ag O O Ag O Ag O O Ag O Ag O O Ag O Ag O O Ag O Ag O O Ag O Ag O O Ag O Ag O O Ag O Ag O O Ag O Ag O O Ag O Ag O O Ag O Ag O O Ag O Ag O O Ag O Ag O O Ag O Ag O O Ag O Ag O O Ag O Ag O O Ag O Ag O O Ag O Ag O O Ag O Ag O Cd Se Cd Se Cd Se Cd Se Cd Se Cd Se Cd Se Cd Se Cd Se Cd Se Cd Se Cd Se Cd Se Cd Se Cd Se Cd Se Cd Se Cd Se Cd Se Cd Se Cd Se Cd Se Cd Se Cd Se", "substrate_atoms": 120, "positions_from_the_learned_potential_A": [[3.3, 2.69, 7.35], [1.52, 2.51, 8.06], [1.36, 4.85, 8.66], [1.6, 6.9, 8.9], [2.19, 0.57, 8.84], [0.46, 2.49, 9.99], [7.22, 4.43, 10.04], [3.27, 6.42, 10.17], [2.68, 1.22, 10.69], [1.44, 8.16, 11.4], [2.31, 4.09, 11.5], [2.73, 6.85, 12.1], [3.2, 1.68, 12.64], [0.0, 3.65, 12.88], [0.49, 5.61, 12.93], [2.3, 7.49, 13.99], [1.81, 1.15, 14.04], [1.4, 3.11, 14.27], [0.91, 6.24, 14.8], [3.28, 4.9, 15.49], [0.56, 0.75, 15.49], [0.91, 3.56, 16.19], [1.4, 6.69, 16.72], [1.81, 0.34, 16.95], [2.3, 2.31, 17.0], [0.49, 4.19, 18.06], [0.0, 6.16, 18.11], [3.21, 8.12, 18.34], [2.72, 2.94, 18.87], [1.47, 1.6, 19.56], [2.37, 5.75, 19.56], [2.72, 0.26, 20.26], [3.21, 3.39, 20.78], [0.0, 5.35, 21.01], [0.49, 7.32, 21.06], [2.3, 0.89, 22.12], [1.81, 2.86, 22.17], [1.4, 4.81, 22.4], [0.91, 7.95, 22.93], [3.28, 6.61, 23.63], [0.56, 2.45, 23.63], [0.91, 5.27, 24.32], [1.4, 0.09, 24.85], [1.81, 2.05, 25.08], [2.3, 4.02, 25.13], [0.47, 5.89, 26.19], [7.21, 7.87, 26.23], [3.19, 1.54, 26.47], [2.69, 4.72, 26.98], [1.42, 3.43, 27.73], [2.32, 7.5, 27.63], [2.66, 2.05, 28.38], [3.18, 5.27, 28.9], [7.04, 7.05, 29.18], [0.39, 0.64, 29.49], [2.43, 2.78, 30.23], [1.74, 4.67, 30.31], [0.85, 6.45, 30.78], [1.98, 8.26, 31.16], [1.03, 4.12, 32.02], [6.92, 2.69, 7.35], [5.14, 2.51, 8.06], [4.98, 4.85, 8.66], [5.22, 6.9, 8.9], [5.81, 0.57, 8.84], [4.08, 2.49, 9.99], [3.59, 4.43, 10.04], [6.89, 6.42, 10.17], [6.3, 1.22, 10.69], [5.07, 8.16, 11.4], [5.93, 4.09, 11.5], [6.35, 6.85, 12.1], [6.82, 1.68, 12.64], [3.63, 3.65, 12.88], [4.11, 5.61, 12.93], [5.92, 7.49, 13.99], [5.44, 1.15, 14.04], [5.02, 3.11, 14.27], [4.53, 6.24, 14.8], [6.9, 4.9, 15.49], [4.18, 0.75, 15.49], [4.53, 3.56, 16.19], [5.02, 6.69, 16.72], [5.44, 0.34, 16.95], [5.92, 2.31, 17.0], [4.11, 4.19, 18.06], [3.63, 6.16, 18.11], [6.83, 8.12, 18.34], [6.34, 2.94, 18.87], [5.09, 1.6, 19.56], [5.99, 5.75, 19.56], [6.34, 0.26, 20.26], [6.83, 3.39, 20.78], [3.63, 5.35, 21.01], [4.11, 7.32, 21.06], [5.92, 0.89, 22.12], [5.44, 2.86, 22.17], [5.02, 4.81, 22.4], [4.53, 7.95, 22.93], [6.9, 6.61, 23.63], [4.18, 2.45, 23.63], [4.53, 5.27, 24.32], [5.02, 0.09, 24.85], [5.44, 2.05, 25.08], [5.92, 4.02, 25.13], [4.13, 5.92, 26.18], [3.59, 7.89, 26.19], [6.84, 1.51, 26.51], [6.33, 4.63, 27.01], [5.11, 3.25, 27.76], [5.9, 7.53, 27.66], [6.35, 1.86, 28.5], [6.64, 5.14, 28.92], [3.6, 7.23, 29.09], [3.99, 0.82, 29.25], [5.96, 2.48, 30.38], [4.8, 4.21, 29.9], [4.6, 6.98, 30.96], [4.29, 1.57, 31.42], [4.69, 4.73, 32.31], [4.75, 1.29, 52.25], [7.12, 1.29, 53.13], [0.6, 7.52, 51.72], [3.33, 7.52, 51.58], [4.25, 3.36, 49.09], [6.91, 3.37, 49.2], [0.59, 1.29, 47.86], [3.25, 1.29, 47.83], [4.21, 1.29, 45.36], [6.87, 1.29, 45.39], [0.59, 7.52, 44.07], [3.25, 7.52, 44.05], [4.21, 3.36, 41.58], [6.87, 3.37, 41.6], [0.59, 1.29, 40.29], [3.25, 1.29, 40.26], [4.21, 1.29, 37.8], [6.87, 1.29, 37.82], [0.43, 7.51, 36.36], [3.13, 7.5, 36.61], [4.32, 3.16, 33.97], [6.86, 3.15, 34.16], [0.45, 2.09, 31.57], [2.64, 1.23, 33.3], [4.75, 5.44, 52.25], [7.12, 5.44, 53.13], [0.6, 3.37, 51.72], [3.33, 3.36, 51.58], [4.25, 7.52, 49.09], [6.91, 7.52, 49.2], [0.59, 5.45, 47.86], [3.25, 5.44, 47.83], [4.21, 5.44, 45.36], [6.87, 5.45, 45.39], [0.59, 3.37, 44.07], [3.25, 3.36, 44.05], [4.21, 7.52, 41.58], [6.87, 7.52, 41.6], [0.59, 5.45, 40.29], [3.25, 5.44, 40.26], [4.21, 5.44, 37.8], [6.87, 5.45, 37.82], [0.62, 3.37, 36.52], [3.27, 3.39, 36.44], [4.33, 7.76, 34.33], [6.85, 7.84, 33.91], [6.91, 5.58, 32.71], [3.66, 6.15, 32.17]], "relaxed_positions_A": [[3.3, 2.69, 7.35], [1.52, 2.51, 8.06], [1.36, 4.85, 8.66], [1.6, 6.9, 8.9], [2.19, 0.57, 8.84], [0.46, 2.49, 9.99], [7.22, 4.43, 10.04], [3.27, 6.42, 10.17], [2.68, 1.22, 10.69], [1.44, 8.16, 11.4], [2.31, 4.09, 11.5], [2.73, 6.85, 12.1], [3.2, 1.68, 12.64], [0.0, 3.65, 12.88], [0.49, 5.61, 12.93], [2.3, 7.49, 13.99], [1.81, 1.15, 14.04], [1.4, 3.11, 14.27], [0.91, 6.24, 14.8], [3.28, 4.9, 15.49], [0.56, 0.75, 15.49], [0.91, 3.56, 16.19], [1.4, 6.69, 16.72], [1.81, 0.34, 16.95], [2.3, 2.31, 17.0], [0.49, 4.19, 18.06], [0.0, 6.16, 18.11], [3.21, 8.12, 18.34], [2.72, 2.94, 18.87], [1.47, 1.6, 19.56], [2.37, 5.75, 19.56], [2.72, 0.26, 20.26], [3.21, 3.39, 20.78], [0.0, 5.35, 21.01], [0.49, 7.32, 21.06], [2.3, 0.89, 22.12], [1.81, 2.86, 22.17], [1.4, 4.81, 22.4], [0.91, 7.95, 22.93], [3.28, 6.61, 23.63], [0.56, 2.45, 23.63], [0.91, 5.27, 24.32], [1.4, 0.09, 24.85], [1.81, 2.05, 25.08], [2.3, 4.02, 25.13], [0.48, 5.89, 26.19], [7.23, 7.87, 26.24], [3.17, 1.52, 26.49], [2.74, 4.7, 26.98], [1.45, 3.44, 27.74], [2.37, 7.43, 27.65], [2.64, 2.02, 28.4], [3.29, 5.22, 28.94], [7.05, 7.04, 29.17], [0.33, 0.64, 29.51], [2.38, 2.71, 30.24], [1.74, 4.64, 30.28], [0.86, 6.44, 30.76], [1.97, 8.21, 31.24], [0.99, 4.12, 32.0], [6.92, 2.69, 7.35], [5.14, 2.51, 8.06], [4.98, 4.85, 8.66], [5.22, 6.9, 8.9], [5.81, 0.57, 8.84], [4.08, 2.49, 9.99], [3.59, 4.43, 10.04], [6.89, 6.42, 10.17], [6.3, 1.22, 10.69], [5.07, 8.16, 11.4], [5.93, 4.09, 11.5], [6.35, 6.85, 12.1], [6.82, 1.68, 12.64], [3.63, 3.65, 12.88], [4.11, 5.61, 12.93], [5.92, 7.49, 13.99], [5.44, 1.15, 14.04], [5.02, 3.11, 14.27], [4.53, 6.24, 14.8], [6.9, 4.9, 15.49], [4.18, 0.75, 15.49], [4.53, 3.56, 16.19], [5.02, 6.69, 16.72], [5.44, 0.34, 16.95], [5.92, 2.31, 17.0], [4.11, 4.19, 18.06], [3.63, 6.16, 18.11], [6.83, 8.12, 18.34], [6.34, 2.94, 18.87], [5.09, 1.6, 19.56], [5.99, 5.75, 19.56], [6.34, 0.26, 20.26], [6.83, 3.39, 20.78], [3.63, 5.35, 21.01], [4.11, 7.32, 21.06], [5.92, 0.89, 22.12], [5.44, 2.86, 22.17], [5.02, 4.81, 22.4], [4.53, 7.95, 22.93], [6.9, 6.61, 23.63], [4.18, 2.45, 23.63], [4.53, 5.27, 24.32], [5.02, 0.09, 24.85], [5.44, 2.05, 25.08], [5.92, 4.02, 25.13], [4.13, 5.92, 26.17], [3.61, 7.88, 26.21], [6.83, 1.52, 26.52], [6.35, 4.64, 27.01], [5.1, 3.3, 27.8], [5.92, 7.52, 27.65], [6.35, 1.87, 28.49], [6.69, 5.14, 28.89], [3.64, 7.2, 29.13], [3.97, 0.81, 29.26], [5.94, 2.51, 30.38], [4.75, 4.05, 29.83], [4.66, 7.05, 31.0], [4.29, 1.49, 31.46], [4.65, 4.64, 32.04], [4.7, 1.3, 52.25], [7.06, 1.3, 53.13], [0.54, 7.53, 51.72], [3.28, 7.53, 51.58], [4.19, 3.38, 49.09], [6.85, 3.38, 49.2], [0.53, 1.31, 47.86], [3.19, 1.3, 47.83], [4.15, 1.3, 45.36], [6.81, 1.31, 45.39], [0.53, 7.54, 44.08], [3.19, 7.53, 44.05], [4.15, 3.38, 41.58], [6.81, 3.38, 41.61], [0.53, 1.31, 40.29], [3.19, 1.3, 40.27], [4.15, 1.3, 37.8], [6.81, 1.31, 37.82], [0.39, 7.53, 36.4], [3.07, 7.51, 36.62], [4.21, 3.2, 33.93], [6.76, 3.19, 34.14], [0.45, 2.07, 31.61], [2.6, 1.2, 33.35], [4.7, 5.46, 52.25], [7.06, 5.46, 53.13], [0.54, 3.38, 51.72], [3.28, 3.38, 51.58], [4.19, 7.53, 49.09], [6.85, 7.54, 49.2], [0.53, 5.46, 47.86], [3.19, 5.46, 47.83], [4.15, 5.46, 45.36], [6.81, 5.46, 45.39], [0.53, 3.38, 44.08], [3.19, 3.38, 44.05], [4.15, 7.53, 41.58], [6.81, 7.54, 41.61], [0.53, 5.46, 40.29], [3.19, 5.46, 40.27], [4.15, 5.46, 37.8], [6.81, 5.46, 37.82], [0.56, 3.38, 36.52], [3.21, 3.41, 36.42], [4.33, 7.75, 34.38], [6.83, 7.84, 33.91], [6.92, 5.6, 32.69], [3.69, 6.11, 32.1]], "largest_force_eV_per_A": 0.06}, "notes_on_the_results": {"warnings": ["The slab of Ag₂O₃ carries a field, by which its levels are put 0.23 eV lower at the interface than in its middle. The values are less sure for that.", "Alone, the slab of Ag₂O₃ has states deep in its gap, as a face that isn't fully reconstructed does. Its bare levels, the dipole and the work may therefore be far from a real surface's, and so may the line-up where the crystals hardly bond.", "The joined cell has next to no gap in r²SCAN, so the offsets depend on how the states there are filled.", "The joined cell has rearranged, moving an atom of Ag in Ag₂O₃ by 1.8 Å and an atom of Cd in CdSe by 1.4 Å, and another search could end elsewhere.", "The crystals have begun to react or mix, and the values include that. These atoms have lost at least half of their shortest bonds to their own crystal, and are bonded to the other: 1 O of Ag₂O₃ (from Ag to Se)."]}, "run_times": ["structure search with the learned potential PET-MAD and D3 (168 atoms): 686 s on 16 vCPUs (AMD EPYC).", "r²SCAN+rVV10 potentials and edges of a bulk crystal in our DFT code, 2 runs (4 to 10 atoms): 6 to 10 s each on 16 vCPUs (AMD EPYC, Intel Xeon).", "HSE06 band edges of a bulk crystal in our DFT code, 2 runs (4 to 10 atoms): 26 to 29 s each on 16 vCPUs (Intel Xeon).", "r²SCAN+rVV10 relaxation of a slab in our DFT code, 3 runs (48 to 168 atoms): 32 to 412 s each on 16 vCPUs (AMD EPYC, Intel Xeon).", "r²SCAN+rVV10 single point of a slab in our DFT code, 3 runs (48 to 168 atoms): 47 to 471 s each on 16 vCPUs (AMD EPYC)."]}